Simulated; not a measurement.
{"property": "how strain changes a point defect's energies", "host": "β-Ga2O3", "formula": "Ga2O3", "defect": "an interstitial O paired with an interstitial O", "symbol": "O_i–O_i", "method": "Plane-wave PAW DFT, in a supercell of 170 sites with one k-point away from Γ, Gaussian smearing of 0.01 eV and no symmetry, at 0 K and without vibrations, dispersion or spin–orbit coupling. Each charge starts from its own lowest site, structure and spin, which a search of many sites, rebonded shapes and random moves had found in r²SCAN and HSE06, without strain and with an older build. HSE06 relaxed the atoms to 0.005 eV/Å without strain, and to 0.01 at each strain of the series. DD-r²SCAN and r²SCAN each moved the atoms again, without strain. Each method has its own lattice and elastic constants, and its cutoff's middle is 510 eV in HSE06, 570 eV in DD-r²SCAN and 570 eV in r²SCAN. DD-r²SCAN is a dielectric-dependent global hybrid on r²SCAN, whose 26.5% of exact exchange is the inverse of r²SCAN's optical permittivity. G₀W₀ gives only the slope of the host's gap, on r²SCAN's orbitals and lattice and among 4×2×2 k-points, and warned that its gap or screening isn't converged. Each relaxed cell was searched for lower electronic states. A strained one starts from the unstrained structure and magnetic order, so another form may come lower under strain. Dipoles come from the stress less the perfect supercell's, averaged over the defect's own symmetry. Charged formation energies have Kumagai and Oba's correction, with r²SCAN's static permittivity and its slope in the strain. Their dipoles take the band edge's own slope, in place of the program's estimated offset.", "known_error": "Against measurements, and as a share of their mean size, HSE06 missed the volumes of 12 dopants in Si, Ge, GaAs and diamond by 20% on average, the pressure shifts of 16 levels in Si, Ge, GaAs and InP by 19%, and the traceless dipoles of 6 defects in Si and diamond by 26%, with every clear sign right. Most of those levels' shifts are largely the band's own. No other host was checked, and so no oxide or nitride.", "definitions": "Strain and stress are positive in tension. The conventional cell's a lies along x and its b in the plane of x and y, and tensors are listed as xx, yy, zz, yz, xz and xy. The elastic dipole is minus the formation energy's slope in the strain, with the atoms' chemical potentials fixed. The relaxation volume is that energy's slope in the pressure, where 1 Å³ is 6.24 meV/GPa. It's the crystal's change of volume at a fixed number of sites. An atom's listed neighbours are only its nearest, and may leave out bonds that are over about a tenth longer. A charged defect's values depend on where its electrons go, and have the Fermi level tied to the valence band's top unless they name the conduction band. Where a strain splits either edge, dipoles and slopes take its mean, while the series takes the highest valence state and the lowest conduction one. Under biaxial strain the crystal is a film on the named plane with a free face, and under uniaxial stress a bar along the named direction with free sides, both by linear elasticity. The values hold only for the printed form and its copies under the host's symmetry. Any form on an unlike site or along an unlike bond wasn't strained, though it can lie close in energy and have slopes of the other sign.", "notes": ["By the search it can also take the charge -4, at which it wasn't strained."], "host_crystal": {"space_group": "C2/m", "a_b_c_Å": {"HSE06": [12.279, 3.042, 5.808], "DD-r²SCAN": [12.163, 3.017, 5.77], "r²SCAN": [12.256, 3.04, 5.809]}, "β_in_HSE06_degrees": 103.8, "volume_per_atom_Å3": {"HSE06": 10.53, "DD-r²SCAN": 10.28, "r²SCAN": 10.51}, "bulk_modulus_GPa": {"HSE06": 181, "DD-r²SCAN": 197, "r²SCAN": 181}, "elastic_constants_in_HSE06_GPa": {"C11": 246, "C12": 127, "C13": 135, "C15": -19, "C22": 357, "C23": 81, "C25": 14, "C33": 358, "C35": 8, "C44": 52, "C46": 18, "C55": 76, "C66": 99}, "band_gap_eV": {"HSE06": 4.19, "DD-r²SCAN": 5.74, "r²SCAN": 3.02}, "gap_under_pressure_meV_per_GPa": {"HSE06": 46.3, "DD-r²SCAN": 44.7, "r²SCAN": 45.0, "G₀W₀": 53.8}, "dipole_to_add_per_unit_charge_for_the_conduction_band_in_HSE06_eV": [8.4, 7.8, 9.0, 0.0, -0.6, 0.0]}, "states": [{"charge": 2, "net_spin_μB": 0, "structure_in_HSE06": {"point_group_within_0.1_Å": "1", "in_words": "One O has 1 O at 1.39 Å and 2 Ga at 1.95 to 2.06 Å, and lies 0.64 Å from a site of O, which in the perfect crystal has 3 neighbours at a mean 1.91 Å. One O lies between the sites, with 2 O at 1.39 Å. A second has the same distances. The host's other largest moves are Ga by 0.49 Å, Ga by 0.39 Å and Ga by 0.35 Å.", "nearest_atoms_Å": ["O 0.64 -0.95 -0.05", "O -0.16 0.08 -0.52", "O -0.51 0.87 0.57", "O -1.90 0.92 0.63", "Ga 1.19 -0.53 1.77", "Ga 0.96 -2.15 -1.70", "Ga 1.01 1.28 -1.88", "Ga -2.48 1.07 -1.36"]}, "Bader_charges_and_volumes_in_HSE06": "O -0.63 e and 10.2 Å³; O -0.16 e and 7.7 Å³; O -0.11 e and 7.7 Å³; the perfect host's Ga +2.01 e and 7.7 Å³; the perfect host's O -1.34 e and 12.4 Å³", "elastic_dipole_eV": {"HSE06": [12.8, 21.4, 21.9, -3.7, 1.7, -0.9], "DD-r²SCAN": [13.3, 22.4, 22.7, -4.2, 2.0, -1.3], "r²SCAN": [12.7, 21.3, 21.6, -3.7, 1.2, -1.1]}, "relaxation_volume_Å3": {"HSE06": 15.8, "DD-r²SCAN": 15.0, "r²SCAN": 15.6}, "relaxation_volume_with_the_Fermi_level_at_the_conduction_band_Å3": {"HSE06": 30.6, "DD-r²SCAN": 29.3, "r²SCAN": 30.0}, "slopes_of_the_formation_energy": {"meV_per_%_of_biaxial_strain": {"(0 0 1)": {"HSE06": -211, "DD-r²SCAN": -217, "r²SCAN": -207}}, "meV_per_%_of_strain_under_uniaxial_stress": {"[1 0 0]": {"HSE06": -1, "DD-r²SCAN": -2, "r²SCAN": 2}}}}, {"charge": 0, "net_spin_μB": 0, "structure_in_HSE06": {"point_group_within_0.1_Å": "m", "in_words": "One O has 1 O at 1.43 Å and 2 Ga at 1.92 to 1.94 Å, and lies 0.50 Å from a site of O, which in the perfect crystal has 3 neighbours at a mean 1.91 Å. One O lies between the sites, with 1 O at 1.43 Å and 1 Ga at 1.87 Å. One O has 1 O at 1.43 Å and 2 Ga at 1.92 to 1.95 Å, and lies 0.50 Å from a site of O, which in the perfect crystal has 3 neighbours at a mean 1.91 Å. In all, the count of empty sites is 0, and that of guests and atoms off their own sites 4. The host's other largest moves are Ga by 0.42 Å.", "nearest_atoms_Å": ["O -0.58 -1.52 0.41", "O 0.58 -1.45 -0.41", "O -0.58 1.50 0.41", "O 0.58 1.47 -0.42", "Ga -0.56 -1.50 -1.88", "Ga -0.62 3.14 1.39", "Ga -0.62 -3.16 1.40", "Ga -0.72 -0.01 1.63"]}, "Bader_charges_and_volumes_in_HSE06": "O -0.77 e and 9.5 Å³; O -0.67 e and 10.7 Å³; O -0.77 e and 9.5 Å³", "elastic_dipole_eV": {"HSE06": [15.7, 13.6, 36.9, 0.0, -14.3, 0.0], "DD-r²SCAN": [15.5, 14.0, 37.6, 0.0, -15.8, 0.0], "r²SCAN": [14.6, 13.2, 35.8, 0.0, -14.9, 0.0]}, "relaxation_volume_Å3": {"HSE06": 18.2, "DD-r²SCAN": 16.7, "r²SCAN": 17.2}, "slopes_of_the_formation_energy": {"meV_per_%_of_biaxial_strain": {"(0 0 1)": {"HSE06": -51, "DD-r²SCAN": -34, "r²SCAN": -30}}, "meV_per_%_of_strain_under_uniaxial_stress": {"[1 0 0]": {"HSE06": 48, "DD-r²SCAN": 62, "r²SCAN": 62}}}}, {"charge": -2, "net_spin_μB": 0, "structure_in_HSE06": {"point_group_within_0.1_Å": "-1", "in_words": "One O has 3 Ga at 1.89 to 2.02 Å and 1 Ga at 2.17 Å, and lies 0.87 Å from a site of O, which in the perfect crystal has 3 neighbours at a mean 1.91 Å. One O lies between the sites, with 1 O at 1.39 Å and 1 Ga at 1.88 Å. One O has 3 Ga at 1.89 to 2.02 Å and 1 Ga at 2.17 Å, and lies 0.87 Å from a site of O, which in the perfect crystal has 3 neighbours at a mean 1.91 Å. In all, the count of empty sites is 0, and that of guests and atoms off their own sites 4. The host's other largest moves are O by 0.33 Å and O by 0.33 Å.", "nearest_atoms_Å": ["O -2.06 0.91 0.65", "O 0.15 0.05 0.68", "O 2.09 -0.91 -0.65", "O -0.11 -0.05 -0.68", "Ga -1.71 0.78 -1.22", "Ga 1.74 -0.78 1.22", "Ga -1.64 2.35 1.80", "Ga 1.68 -2.35 -1.80", "Ga -1.49 -0.70 1.74", "Ga 1.53 0.70 -1.74", "Ga 4.20 -0.79 -1.14", "Ga -4.17 0.79 1.14", "O -3.59 2.46 1.69", "O 3.62 -2.46 -1.69"]}, "Bader_charges_and_volumes_in_HSE06": "O -1.34 e and 10.7 Å³; O -0.72 e and 9.1 Å³; O -1.34 e and 10.7 Å³", "elastic_dipole_eV": {"HSE06": [12.1, 17.8, 23.3, -4.4, 0.3, -6.6], "DD-r²SCAN": [12.6, 18.5, 23.9, -4.7, 0.5, -7.3], "r²SCAN": [13.1, 18.2, 23.0, -4.3, 0.7, -6.7]}, "relaxation_volume_Å3": {"HSE06": 14.9, "DD-r²SCAN": 14.1, "r²SCAN": 15.3}, "relaxation_volume_with_the_Fermi_level_at_the_conduction_band_Å3": {"HSE06": 0.1, "DD-r²SCAN": -0.2, "r²SCAN": 0.8}, "slopes_of_the_formation_energy": {"meV_per_%_of_biaxial_strain": {"(0 0 1)": {"HSE06": -158, "DD-r²SCAN": -162, "r²SCAN": -169}}, "meV_per_%_of_strain_under_uniaxial_stress": {"[1 0 0]": {"HSE06": 4, "DD-r²SCAN": 3, "r²SCAN": -5}}}}], "levels": [{"transition": "(+2/0)", "above_the_valence_band_eV": {"HSE06": 1.35, "DD-r²SCAN": 1.93, "r²SCAN": 0.44}, "growth_of_its_distance_from_the_valence_band_meV_per_GPa": {"HSE06": 7, "DD-r²SCAN": 5, "r²SCAN": 5}, "growth_of_its_distance_from_the_conduction_band_meV_per_GPa": {"HSE06": 39, "DD-r²SCAN": 40, "r²SCAN": 40}}, {"transition": "(0/-2)", "above_the_valence_band_eV": {"HSE06": 2.89, "DD-r²SCAN": 3.57, "r²SCAN": 1.91}, "growth_of_its_distance_from_the_valence_band_meV_per_GPa": {"HSE06": -10, "DD-r²SCAN": -8, "r²SCAN": -6}, "growth_of_its_distance_from_the_conduction_band_meV_per_GPa": {"HSE06": 57, "DD-r²SCAN": 53, "r²SCAN": 51}}], "agreement_of_the_methods": "Each of the defect's volumes and slopes has 3 methods. Of the 13 that aren't close to zero, they differ on the sign of 1 (the volume of the charge -2 at the conduction band), and their range is a median 8% of the largest size. They agree on the order of the charges' volumes.", "series_in_HSE06": {"hydrostatic_pressure": {"volume_change_%": [-1.5, 0.0, 1.5], "pressure_GPa": [2.8, 0.0, -2.63], "band_gap_eV": [4.316, 4.19, 4.065], "charge_+2": {"change_in_formation_energy_meV": [272, 0, -266], "the_same_at_the_conduction_band_meV": [524, 0, -516], "mean_distance_from_O_to_its_1_nearest_O_Å": [1.383, 1.386, 1.389], "mean_distance_from_O_to_its_2_nearest_O_Å": [1.389, 1.39, 1.391]}, "charge_0": {"change_in_formation_energy_meV": [310, 0, -307], "mean_distance_from_O_to_its_1_nearest_O_Å": [1.427, 1.426, 1.424]}, "charge_-2": {"change_in_formation_energy_meV": [252, 0, -249], "mean_distance_from_O_to_its_3_nearest_Ga_Å": [1.938, 1.941, 1.944], "mean_distance_from_O_to_its_1_nearest_O_Å": [1.39, 1.392, 1.394]}, "(+2/0)_above_the_valence_band_eV": [1.367, 1.348, 1.327], "(0/-2)_above_the_valence_band_eV": [2.86, 2.888, 2.917]}, "biaxial_strain_on_(0 0 1)": {"strain_%": [-2.0, -1.0, 0.0, 1.0, 2.0], "stress_GPa": [-7.17, -3.62, 0.0, 3.62, 7.17], "volume_change_per_unit_strain": 1.39, "band_gap_eV": [4.386, 4.293, 4.19, 4.038, 3.861], "rise_of_the_valence_top_beyond_its_mean_slope_meV": [-2, -1, 0, 41, 98], "charge_+2": {"change_in_formation_energy_meV": [435, 214, 0, -128, -224], "the_same_at_the_conduction_band_meV": [827, 420, 0, -433, -882], "mean_distance_from_O_to_its_1_nearest_O_Å": [1.381, 1.383, 1.386, 1.389, 1.391], "mean_distance_from_O_to_its_2_nearest_O_Å": [1.389, 1.389, 1.39, 1.391, 1.391]}, "charge_0": {"change_in_formation_energy_meV": [113, 52, 0, -50, -100], "mean_distance_from_O_to_its_1_nearest_O_Å": [1.424, 1.425, 1.426, 1.425, 1.424]}, "charge_-2": {"change_in_formation_energy_meV": [355, 166, 0, -232, -497], "mean_distance_from_O_to_its_3_nearest_Ga_Å": [1.941, 1.941, 1.941, 1.941, 1.94], "mean_distance_from_O_to_its_1_nearest_O_Å": [1.391, 1.391, 1.392, 1.393, 1.396]}, "(+2/0)_above_the_valence_band_eV": [1.187, 1.267, 1.348, 1.387, 1.41], "(0/-2)_above_the_valence_band_eV": [3.01, 2.945, 2.888, 2.797, 2.69]}, "uniaxial_stress_along_[1 0 0]": {"strain_%": [-1.0, 0.0, 1.0], "stress_GPa": [-1.6, 0.0, 1.59], "volume_change_per_unit_strain": 0.39, "band_gap_eV": [4.221, 4.19, 4.157], "charge_+2": {"change_in_formation_energy_meV": [0, 0, 4], "the_same_at_the_conduction_band_meV": [61, 0, -63], "mean_distance_from_O_to_its_1_nearest_O_Å": [1.385, 1.386, 1.387], "mean_distance_from_O_to_its_2_nearest_O_Å": [1.39, 1.39, 1.39]}, "charge_0": {"change_in_formation_energy_meV": [-50, 0, 46], "mean_distance_from_O_to_its_1_nearest_O_Å": [1.427, 1.426, 1.424]}, "charge_-2": {"change_in_formation_energy_meV": [2, 0, 5], "mean_distance_from_O_to_its_3_nearest_Ga_Å": [1.948, 1.941, 1.934], "mean_distance_from_O_to_its_1_nearest_O_Å": [1.391, 1.392, 1.393]}, "(+2/0)_above_the_valence_band_eV": [1.323, 1.348, 1.369], "(0/-2)_above_the_valence_band_eV": [2.914, 2.888, 2.868]}}, "run_times": ["HSE06 relaxation and search for lower states of the perfect supercell, in the DFT code (170 atoms): 29 s on one H200.", "HSE06 relaxation and search for lower states, in the DFT code, 3 runs (172 atoms): 30 to 34 s each on one H200.", "HSE06 relaxations and searches for lower states under strain of the perfect supercell, in the DFT code, 2 runs (170 atoms): 53 to 57 s each on one H200.", "HSE06 relaxations and searches for lower states under strain of the perfect supercell, in the DFT code (170 atoms): 91 s on one H100.", "HSE06 relaxations and searches for lower states under strain, in the DFT code, 3 runs (172 atoms): 191 to 201 s each on one H200.", "DD-r²SCAN relaxation and search for lower states of the perfect supercell, in the DFT code (170 atoms): 42 s on one H200.", "DD-r²SCAN relaxation and search for lower states, in the DFT code, 3 runs (172 atoms): 38 to 49 s each on one H200.", "r²SCAN relaxation and search for lower states of the perfect supercell, in the DFT code (170 atoms): 139 s on 8 vCPUs (AMD EPYC).", "r²SCAN relaxation and search for lower states, in the DFT code, 3 runs (172 atoms): 197 to 244 s each on 8 vCPUs (AMD EPYC)."]}